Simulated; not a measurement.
{"material": "R-3 Ba₂BiSbO₆(01-12) on I-42m Cu₂CdGeTe₄(001)", "family": "junctions of semiconductors and insulators", "design": {"substrate": "Cu2CdGeTe4", "film": "Ba2BiSbO6", "fit": 1}, "method": "One abrupt interface between two stoichiometric slabs in vacuum, at 0 K, with the film strained to the substrate. Indices are on the axes of each space group's standard setting. Each crystal was relaxed beforehand in r²SCAN+rVV10 in VASP. The learned potential PET-MAD ranked its faces and endings, and with D3 chose the arrangement, and but for magnetic metals and some other magnets set the film's thinning and inner displacements and each slab's far face, which DFT holds as they are. r²SCAN+rVV10 in our DFT code (PAW, 480 eV, dipole correction) relaxed up to 6 Å on each side of the interface, and the same atoms of each slab alone, for up to three pairs of endings. The values are those of the pair with the highest work of separation less the cost of its two cuts, which is the potential's less what the bare slabs gain in DFT. A further search with PET-MAD and D3 then tried Ba₂BiSbO₆(01-12) with further neutral cuts. Its best pair of endings was relaxed in the same way, with its next if that was within 0.5 J/m², unless the potential put them over 1.5 J/m² behind the first search's best. They're ranked against single points of the first search's leading pair on that build, whose relaxed bare substrate they use where they share it. In that ranking the cuts' costs are from the bare slabs' DFT energies. Any lead of under 0.4 J/m² then counts as a tie, as does one against a further pair that rests on the cost of a slab whose two faces are unlike. Band edges are those of the unstrained bulk crystals in HSE06, plus any spin–orbit shift, lined up by the atoms' potentials in each slab's middle, and followed to the interface along any field there. The spin–orbit shifts of Cu₂CdGeTe₄ and Ba₂BiSbO₆ are HSE06's own, on that build. They're how far the whole zone's edges move, against the mean potential, when the coupling is turned on.", "check_against_measurements": {"summary": "The valence offsets were compared with published measurements on 103 pairs, whatever face was measured, and the conduction offsets on 40, many of them derived from measured gaps. They were 0.91 and 0.93 eV off (root mean square). Half of the valence offsets were within 0.38 eV, but 19 missed by over 1 eV, and the worst by 3.9 eV. Sorted afterwards, those with a face that is said to be made neutral by a partly filled plane, or with a warning of a field, did no better than predicting no change, and those with a gap of over 6 eV were about 1.2 eV off. The work and the dipole are unchecked. About a fifth of the library was added after this comparison: most of its magnets, ordered alloys and semimetals, every crystal of over 24 atoms, and those with Pr, Nd or a noble gas.", "properties": {"valence offset": {"bar": "missed, with a mean error in a change of 0.92 eV, against a bar of 0.35 and 1.76 for predicting no change", "least_change_taken_as_resolved": "0.95 eV"}, "conduction offset": {"bar": "missed, with a mean error in a change of 0.70 eV, against a bar of 0.35 and 1.42 for predicting no change", "least_change_taken_as_resolved": "0.95 eV"}}}, "known_limit": "Our DFT code often warns that a k-mesh, which is shifted off Γ, lacks the crystal's symmetry. For 107 bulk crystals with that warning, the HSE06 gaps were within 0.1 eV of VASP's. Its effect on the slabs is untested.", "warnings": ["Nothing tests how far the two crystals would react in time, or whether this interface could be grown. Other faces, endings or oxygen contents can give very different values."], "caution": "Some of these results are doubtful; see the notes after them.", "substrate": {"formula": "Cu2CdGeTe4", "space_group": "I-42m", "lattice_lengths_A": [6.153, 6.153, 11.938], "face": "(001)", "cells_in_the_ending": 1, "outer_planes_before_relaxing": "Cu, Te₂ at 1.3 Å, CdGe at 3.0 Å (the cut goes through a plane of Cu₂, and leaves it partly filled, with Cu)", "on_the_relaxed_bare_face": "each element's outermost atom lies at a depth of 0.0 Å for Cu, 0.1 Å for Te, 1.6 Å for Cd and 1.8 Å for Ge", "hse06_gap_eV": 0.45, "r2scan_rvv10_gap_without_spin_orbit_coupling_eV": 0.17, "spin_orbit_coupling_included": true, "bare_ionisation_energy_eV": 4.77, "bare_electron_affinity_eV": 4.32}, "film": {"formula": "Ba2BiSbO6", "space_group": "R-3", "lattice_lengths_A": [6.066, 6.066, 14.669], "face": "(01-12)", "cells_in_the_ending": 1, "outer_planes_before_relaxing": "Ba₂O, O at 0.3 Å, BiSbO₂ at 2.2 Å, O₂ at 2.5 Å", "on_the_relaxed_bare_face": "each element's outermost atom lies at a depth of 0.0 Å for O, 0.3 Å for Ba, 2.1 Å for Bi and 2.1 Å for Sb", "note": "The lattice lengths are the unstrained crystal's, and the bare levels the strained film's.", "hse06_gap_eV": 2.59, "r2scan_rvv10_gap_without_spin_orbit_coupling_eV": 2.34, "spin_orbit_coupling_included": true, "bare_ionisation_energy_eV": 3.29, "bare_electron_affinity_eV": 0.7}, "fit": "1 cell of Ba₂BiSbO₆(01-12) on 1 of Cu₂CdGeTe₄(001), with [2-1-10] along [100], in 37.9 Å² and 82 atoms; the film is strained by +2.3% and +1.4% in the plane and −0.8% along its normal", "values": {"valence_offset_eV": -0.58, "conduction_offset_eV": 1.56, "work_of_separation_J_per_m2": 0.75, "shortest_distance_across_A": 1.9, "interface_dipole_eV": -2.06, "alignment": "straddling (type I), with the lower conduction edge in Cu₂CdGeTe₄ and the higher valence edge in Cu₂CdGeTe₄"}, "standard_errors": {"work_of_separation_J_per_m2": 0.07, "valence_offset_eV": 0.3, "conduction_offset_eV": 0.3, "interface_dipole_eV": 0.92, "shortest_distance_across_A": 0.03}, "definitions": {"valence_offset_eV": "The film's valence edge less the substrate's.", "conduction_offset_eV": "The film's conduction edge less the substrate's.", "work_of_separation_J_per_m2": "The energy to part the interface into two relaxed slabs, with the film still strained.", "shortest_distance_across_A": "The shortest distance between an atom of the substrate and one of the film.", "interface_dipole_eV": "How far joining raises the film's levels against the substrate's, from where a common vacuum level puts them.", "standard_errors": "Rough allowances for tied endings, a field in a slab, charge in r²SCAN's bands or a semimetal's gap on the k-mesh. They aren't statistical, and leave out the method's own error."}, "search": ["the learned potential PET-MAD, with D3's dispersion, relaxed 64 placings of 2 pairs of endings in its first search and 64 more in its further one, and has a work of separation of 0.77 J/m² for the reported placing", "Cu₂CdGeTe₄ ends, before relaxing and in one cell of its face, in Cu, Te₂ at 1.3 Å, CdGe at 3.0 Å (the cut goes through a plane of Cu₂, and leaves it partly filled, with Cu)", "Ba₂BiSbO₆ ends, before relaxing and in one cell of its face, in Ba₂O, O at 0.3 Å, BiSbO₂ at 2.2 Å, O₂ at 2.5 Å"], "other_endings": ["in the same DFT with Ba₂BiSbO₆ ending in BiSbO₂, O₂ at 0.4 Å, Ba₂O at 2.3 Å, O at 2.5 Å, which ranks 0.14 J/m² behind: valence offset −0.92 eV, conduction offset +1.22 eV, dipole −0.22 eV and work of separation 0.60 J/m², with a bare ionisation energy of 5.48 eV for Ba₂BiSbO₆ and O–Cu nearest across (its joined cell's furthest atom, of O, moved 0.40 Å; less sure, for a field in a slab and a rearranged bare slab)", "in the same functional, on the earlier build, with Ba₂BiSbO₆ ending in BaO, BiSbO₂ at 2.0 Å, O₂ at 2.3 Å (the cut goes through a plane of Ba₂O₂, and leaves it partly filled, with BaO), which ranks 0.15 J/m² behind: valence offset −1.14 eV, conduction offset +1.01 eV, dipole −1.88 eV and work of separation 0.74 J/m², with a bare ionisation energy of 4.04 eV for Ba₂BiSbO₆ and O–Cu nearest across (its joined cell's furthest atom, of Cu, moved 0.69 Å; less sure, for a rearranged bare slab)", "in the same functional, on the earlier build, with Ba₂BiSbO₆ ending in BaO, BiSbO₂ at 2.0 Å, O₂ at 2.3 Å (the cut goes through a plane of Ba₂O₂, and leaves it partly filled, with BaO), in a second arrangement of those planes, which ranks 0.16 J/m² behind: valence offset −1.18 eV, conduction offset +0.96 eV, dipole −1.91 eV and work of separation 0.74 J/m², with a bare ionisation energy of 4.04 eV for Ba₂BiSbO₆ and O–Cu nearest across (its joined cell's furthest atom, of Cu, moved 0.67 Å; less sure, for a rearranged bare slab)"], "bonding": "shortest distance across 1.90 Å (O–Cu, the film's atom first); contacts within 1.17 times their covalent radii and 0.7 Å of both atoms' shortest: O–Cu 2.6 per nm² at 1.90 Å, Ba–Te 10.6 per nm² at 3.71–4.00 Å", "structure": {"cell_A": [[6.153, 0.0, 0.0], [0.0, 6.153, 0.0], [0.0, 0.0, 57.6]], "symbols": "Cu Te Te Cd Ge Te Te Cu Cu Te Te Cd Ge Te Te Cu Cu Te Te Cd Ge Te Te Cu Cu Te Te Cd Ge Te Te Cu O O Bi Sb O O O Ba Ba O O O Bi Sb O O O Ba Ba O O O Bi Sb O O O Ba Ba O O O Bi Sb O O O Ba Ba O O O Bi Sb O O O Ba Ba O", "substrate_atoms": 32, "positions_from_the_learned_potential_A": [[3.08, 0.03, 7.11], [1.26, 4.59, 7.15], [4.93, 1.58, 7.15], [3.07, 3.07, 8.73], [6.15, 6.15, 8.84], [4.67, 4.69, 10.45], [1.47, 1.46, 10.45], [0.0, 3.08, 11.79], [3.08, 0.0, 11.79], [4.53, 1.63, 13.13], [1.63, 4.53, 13.13], [0.0, 0.0, 14.77], [3.08, 3.08, 14.77], [1.63, 1.63, 16.41], [4.53, 4.53, 16.41], [3.08, 0.0, 17.75], [0.0, 3.08, 17.75], [1.45, 4.7, 19.1], [4.7, 1.45, 19.1], [3.08, 3.08, 20.74], [0.0, 0.0, 20.74], [4.7, 4.7, 22.38], [1.45, 1.45, 22.38], [0.0, 3.08, 23.72], [3.08, 0.0, 23.72], [4.55, 1.61, 25.06], [1.61, 4.54, 25.07], [6.15, 0.0, 26.76], [3.09, 3.08, 26.67], [1.78, 1.54, 28.34], [4.46, 4.53, 28.34], [0.14, 3.03, 29.45], [4.68, 5.11, 50.43], [4.66, 1.78, 50.42], [0.07, 3.44, 50.49], [3.28, 0.36, 50.25], [1.88, 5.11, 50.15], [1.87, 1.74, 50.14], [3.59, 0.34, 48.35], [3.23, 3.44, 48.42], [0.19, 0.38, 48.41], [6.07, 3.41, 48.33], [1.71, 2.14, 46.45], [1.42, 4.97, 46.43], [3.26, 0.33, 46.22], [0.18, 3.41, 46.22], [5.08, 1.83, 46.03], [4.77, 4.67, 46.0], [0.49, 3.41, 44.25], [0.18, 0.3, 44.11], [3.26, 3.4, 44.09], [2.95, 0.29, 43.95], [4.82, 5.17, 42.2], [4.51, 1.86, 42.17], [0.18, 3.36, 41.98], [3.26, 0.28, 41.98], [2.01, 4.86, 41.8], [1.69, 1.55, 41.76], [3.56, 0.28, 40.02], [3.26, 3.32, 39.87], [0.18, 0.27, 39.86], [6.03, 3.31, 39.71], [1.74, 2.04, 37.96], [1.44, 4.88, 37.93], [3.26, 0.23, 37.74], [0.18, 3.31, 37.74], [5.08, 1.73, 37.56], [4.77, 4.57, 37.52], [0.5, 3.32, 35.8], [0.18, 0.17, 35.65], [3.24, 3.3, 35.63], [2.91, 0.11, 35.44], [4.82, 5.04, 33.72], [4.48, 1.75, 33.75], [0.15, 3.19, 33.5], [3.23, 0.14, 33.47], [1.99, 4.71, 33.24], [1.63, 1.38, 33.27], [3.59, 0.26, 31.55], [3.27, 3.05, 31.48], [0.06, 6.14, 31.52], [5.95, 3.37, 31.27]], "relaxed_positions_A": [[3.08, 0.03, 7.11], [1.26, 4.59, 7.15], [4.93, 1.58, 7.15], [3.07, 3.07, 8.73], [6.15, 6.15, 8.84], [4.67, 4.69, 10.45], [1.47, 1.46, 10.45], [0.0, 3.08, 11.79], [3.08, 0.0, 11.79], [4.53, 1.63, 13.13], [1.63, 4.53, 13.13], [0.0, 0.0, 14.77], [3.08, 3.08, 14.77], [1.63, 1.63, 16.41], [4.53, 4.53, 16.41], [3.08, 0.0, 17.75], [0.0, 3.08, 17.75], [1.45, 4.7, 19.1], [4.7, 1.45, 19.1], [3.08, 3.08, 20.74], [0.0, 0.0, 20.74], [4.7, 4.7, 22.38], [1.45, 1.45, 22.38], [0.0, 3.08, 23.72], [3.08, 0.0, 23.72], [4.55, 1.61, 25.05], [1.6, 4.55, 25.05], [6.16, 0.02, 26.76], [3.08, 3.08, 26.66], [1.77, 1.56, 28.37], [4.45, 4.55, 28.32], [0.09, 3.06, 29.42], [4.68, 5.09, 50.42], [4.66, 1.77, 50.42], [0.08, 3.43, 50.48], [3.28, 0.35, 50.25], [1.88, 5.1, 50.15], [1.88, 1.73, 50.14], [3.6, 0.33, 48.34], [3.23, 3.43, 48.42], [0.19, 0.37, 48.41], [6.07, 3.39, 48.32], [1.72, 2.13, 46.45], [1.43, 4.95, 46.43], [3.26, 0.32, 46.22], [0.19, 3.4, 46.22], [5.09, 1.82, 46.03], [4.77, 4.66, 46.0], [0.49, 3.39, 44.25], [0.19, 0.28, 44.1], [3.26, 3.38, 44.09], [2.96, 0.28, 43.94], [4.83, 5.16, 42.2], [4.52, 1.85, 42.17], [0.19, 3.35, 41.98], [3.26, 0.27, 41.98], [2.01, 4.84, 41.79], [1.7, 1.53, 41.76], [3.57, 0.26, 40.01], [3.26, 3.31, 39.87], [0.19, 0.26, 39.85], [6.03, 3.3, 39.71], [1.75, 2.03, 37.96], [1.44, 4.87, 37.93], [3.26, 0.22, 37.74], [0.19, 3.29, 37.74], [5.09, 1.71, 37.55], [4.77, 4.56, 37.52], [0.5, 3.32, 35.8], [0.18, 0.14, 35.65], [3.24, 3.29, 35.64], [2.93, 0.1, 35.45], [4.81, 5.02, 33.7], [4.5, 1.73, 33.74], [0.16, 3.18, 33.5], [3.24, 0.13, 33.48], [1.98, 4.72, 33.25], [1.64, 1.4, 33.28], [3.58, 0.26, 31.56], [3.28, 3.06, 31.52], [0.05, 6.15, 31.54], [5.98, 3.33, 31.28]], "largest_force_eV_per_A": 0.021}, "notes_on_the_results": {"warnings": ["Cu₂CdGeTe₄'s bare levels, and so the dipole, are those of its partly filled plane, and may be far from a real surface's. So may the line-up, where the crystals hardly bond.", "The slab of Ba₂BiSbO₆ carries a field, by which its levels are put 0.22 eV higher at the interface than in its middle. The values are less sure for that.", "Alone, the slab of Cu₂CdGeTe₄ has rearranged, moving an atom of Cu by 1.3 Å. Its bare levels are that slab's, and the work is measured against it.", "Another arrangement ties with the reported one, so its values could have come first.", "The comparison with measurements was made on an earlier build than this pair's runs, and wasn't repeated on theirs.", "The comparison with measurements had no search of the whole zone, and took every spin–orbit shift from r²SCAN, so it doesn't test how the edges of Cu₂CdGeTe₄ and Ba₂BiSbO₆ are found here."]}, "run_times": ["structure search with the learned potential PET-MAD and D3 (82 atoms): 266 s on 16 vCPUs (AMD EPYC).", "r²SCAN+rVV10 potentials and edges of a bulk crystal in our DFT code, 2 runs (8 to 10 atoms): 5 to 7 s each on 16 vCPUs (AMD EPYC).", "HSE06 band edges of a bulk crystal in our DFT code, 2 runs (8 to 10 atoms): 11 to 37 s each on 16 vCPUs (AMD EPYC, Intel Xeon).", "r²SCAN+rVV10 relaxation of a slab in our DFT code, 5 runs (32 to 82 atoms): 63 to 444 s each on 16 vCPUs (AMD EPYC, Intel Xeon).", "r²SCAN+rVV10 single point of a slab in our DFT code, 5 runs (32 to 82 atoms): 29 to 142 s each on 16 vCPUs (AMD EPYC).", "structure search with the learned potential PET-MAD and D3 (82 atoms): 257 s on 16 vCPUs (Intel Xeon).", "r²SCAN+rVV10 single point of a slab in our DFT code, 3 runs (82 atoms): 192 to 416 s each on 16 vCPUs (Intel Xeon).", "r²SCAN+rVV10 single point of a slab in our DFT code, 4 runs (32 to 50 atoms): 59 to 153 s each on 8 vCPUs (AMD EPYC, Intel Xeon).", "potentials and band edges of a bulk crystal in our DFT code, in r²SCAN+rVV10, 2 runs (8 to 10 atoms): 11 to 16 s each on 16 vCPUs (Intel Xeon).", "r²SCAN+rVV10 relaxation of a slab in our DFT code, 4 runs (50 to 82 atoms): 53 to 547 s each on 16 vCPUs (Intel Xeon).", "energies of bare slabs, with their faces cut and relaxed, in the learned potential PET-MAD with D3, 2 runs (50 atoms): 47 to 59 s each on 4 vCPUs (AMD EPYC).", "HSE06 band edges of Cu₂CdGeTe₄, at listed points and over the zone, in our DFT code (8 atoms): 32 s on 16 vCPUs (AMD EPYC).", "HSE06 band edges of Cu₂CdGeTe₄ over the zone, without and with spin–orbit coupling, each started from r²SCAN, in our DFT code (8 atoms): 765 s on 16 vCPUs (Intel Xeon).", "HSE06 band edges of Ba₂BiSbO₆, at listed points and over the zone, in our DFT code (10 atoms): 13 s on 16 vCPUs (AMD EPYC).", "HSE06 band edges of Ba₂BiSbO₆ over the zone, without and with spin–orbit coupling, each started from r²SCAN, in our DFT code (10 atoms): 150 s on 16 vCPUs (Intel Xeon)."]}